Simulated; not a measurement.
{"series": "Adsorption of single atoms on bare amorphous Al₂O₃", "what_changes": "the element", "about": "These values are gathered from the members' own records, and the series may have further members that aren't given here. A pair of members is compared in the methods that have both. The methods disagree on it if two put it in opposite orders, each by more than any stated margin, and it's otherwise too close to tell if one is within that margin. Signs are counted likewise. A percentage is null where the mean size is within the margin. Agreement between methods doesn't show that they're right.", "quantities": [{"quantity": "adsorption energy, in eV", "methods_and_checks": ["Plane-wave PAW DFT, with one adsorbate in a periodic slab's cell. A learned potential proposed the poses, r²SCAN+rVV10 relaxed the best, and the other functionals took its lowest structure, which they relaxed again on metals and left as it was elsewhere, so another form may be lower in them. Each value is for the lowest structure found in which the adsorbate stays whole, counted from the clean slab and the free adsorbate, and is negative for binding. A member that reacted in every start, or in effect in its lowest structure, is missing. Reactions weren't searched for and no barrier was calculated, so a member with no remark on a lower product may be only metastable too. Members can also differ in their cell, as each one's coverage shows, and unlike surfaces in their slab's thickness and in how fully they're ended."], "members": [{"member": "H", "note": "0.9 per nm²; H bonded to the surface's O at 0.96 Å; on a denser k-mesh than usual; this state may have a partly filled band, so its energy may depend more than usual on the coverage; its class is unchecked against measurements; its own record has a doubt", "r²SCAN+rVV10": -0.95, "rev-vdW-DF2": -1.24, "RPBE-D3": -0.87}, {"member": "N", "note": "0.9 per nm²; N bonded to the surface's Al at 1.85 Å; its class is unchecked against measurements", "r²SCAN+rVV10": -1.22, "rev-vdW-DF2": -1.5, "RPBE-D3": -1.38, "HSE06-D3": -1.26, "ωB97M-V": -1.1}, {"member": "O", "note": "0.9 per nm²; O bonded to the surface's Al at 1.74 Å; its class is unchecked against measurements", "r²SCAN+rVV10": -2.28, "rev-vdW-DF2": -2.59, "RPBE-D3": -2.27, "HSE06-D3": -2.1, "ωB97M-V": -2.14}, {"member": "F", "note": "0.9 per nm²; F bonded to the surface's Al at 1.81 Å, with 1 Al–O bond of the slab opened; its class is unchecked against measurements", "r²SCAN+rVV10": -3.33, "rev-vdW-DF2": -3.42, "RPBE-D3": -3.03, "HSE06-D3": -2.9, "ωB97M-V": -2.87}, {"member": "Cl", "note": "0.9 per nm²; Cl bonded to the surface's Al at 2.15 Å; its class is unchecked against measurements", "r²SCAN+rVV10": -1.81, "rev-vdW-DF2": -1.73, "RPBE-D3": -1.66, "HSE06-D3": -1.63, "ωB97M-V": -1.34}], "agreement": {"margin": 0.05, "all methods": {"on_each_member's_sign": {"agree": 5, "disagree": 0}, "on_each_pair's_order": {"agree": 10, "disagree": 0}}, "rev-vdW-DF2 against r²SCAN+rVV10": {"on_each_member's_sign": {"agree": 5, "disagree": 0}, "on_each_pair's_order": {"agree": 10, "disagree": 0}, "mean_difference": -0.178, "mean_absolute_difference_as_percent_of_the_mean_size": 10.9, "mean_absolute_difference_in_changes_between_members_as_percent_of_their_mean_size": 16.8}, "RPBE-D3 against r²SCAN+rVV10": {"on_each_member's_sign": {"agree": 5, "disagree": 0}, "on_each_pair's_order": {"agree": 10, "disagree": 0}, "mean_difference": 0.076, "mean_absolute_difference_as_percent_of_the_mean_size": 7.3, "mean_absolute_difference_in_changes_between_members_as_percent_of_their_mean_size": 18.2}, "HSE06-D3 against r²SCAN+rVV10": {"on_each_member's_sign": {"agree": 4, "disagree": 0}, "on_each_pair's_order": {"agree": 6, "disagree": 0}, "mean_difference": 0.188, "mean_absolute_difference_as_percent_of_the_mean_size": 9.6, "mean_absolute_difference_in_changes_between_members_as_percent_of_their_mean_size": 20.7}, "ωB97M-V against r²SCAN+rVV10": {"on_each_member's_sign": {"agree": 4, "disagree": 0}, "on_each_pair's_order": {"agree": 6, "disagree": 0}, "mean_difference": 0.297, "mean_absolute_difference_as_percent_of_the_mean_size": 13.8, "mean_absolute_difference_in_changes_between_members_as_percent_of_their_mean_size": 20.1}}}]}